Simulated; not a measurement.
{"series": "Adsorption of the compounds MH4 on amorphous Si₃N₄ with 4.3 NH₂ and 4.3 NH per nm²", "what_changes": "the central atom M", "about": "These values are gathered from the members' own records, and the series may have further members that aren't given here. A pair of members is compared in the methods that have both. The methods disagree on it if two put it in opposite orders, each by more than any stated margin, and it's otherwise too close to tell if one is within that margin. Signs are counted likewise. A percentage is null where the mean size is within the margin. Agreement between methods doesn't show that they're right.", "quantities": [{"quantity": "adsorption energy, in eV", "methods_and_checks": ["Plane-wave PAW DFT, with one adsorbate in a periodic slab's cell. A learned potential proposed the poses, r²SCAN+rVV10 relaxed the best, and the other functionals took its lowest structure, which they relaxed again on metals and left as it was elsewhere, so another form may be lower in them. Each value is for the lowest structure found in which the adsorbate stays whole, counted from the clean slab and the free adsorbate, and is negative for binding. A member that reacted in every start, or in effect in its lowest structure, is missing. Reactions weren't searched for and no barrier was calculated, so a member with no remark on a lower product may be only metastable too. Members can also differ in their cell, as each one's coverage shows, and unlike surfaces in their slab's thickness and in how fully they're ended."], "members": [{"member": "CH4", "note": "0.9 per nm²; no bond to the surface; counted from a metastable form of the clean slab; its class is unchecked against measurements", "r²SCAN+rVV10": -0.2, "rev-vdW-DF2": -0.18, "RPBE-D3": -0.21, "HSE06-D3": -0.22, "ωB97M-V": -0.22}, {"member": "SiH4", "note": "0.9 per nm²; no bond to the surface; counted from a metastable form of the clean slab; its class is unchecked against measurements", "r²SCAN+rVV10": -0.37, "rev-vdW-DF2": -0.34, "RPBE-D3": -0.39, "HSE06-D3": -0.48, "ωB97M-V": -0.42}, {"member": "GeH4", "note": "0.9 per nm²; no bond to the surface; counted from a metastable form of the clean slab; its class is unchecked against measurements", "r²SCAN+rVV10": -0.33, "rev-vdW-DF2": -0.3, "RPBE-D3": -0.36, "HSE06-D3": -0.45, "ωB97M-V": -0.39}], "agreement": {"margin": 0.05, "all methods": {"on_each_member's_sign": {"agree": 3, "disagree": 0}, "on_each_pair's_order": {"agree": 2, "disagree": 0, "too_close_to_tell": 1}}, "rev-vdW-DF2 against r²SCAN+rVV10": {"on_each_member's_sign": {"agree": 3, "disagree": 0}, "on_each_pair's_order": {"agree": 2, "disagree": 0, "too_close_to_tell": 1}, "mean_difference": 0.0267, "mean_absolute_difference_as_percent_of_the_mean_size": 8.9, "mean_absolute_difference_in_changes_between_members_as_percent_of_their_mean_size": 5.9}, "RPBE-D3 against r²SCAN+rVV10": {"on_each_member's_sign": {"agree": 3, "disagree": 0}, "on_each_pair's_order": {"agree": 2, "disagree": 0, "too_close_to_tell": 1}, "mean_difference": -0.02, "mean_absolute_difference_as_percent_of_the_mean_size": 6.7, "mean_absolute_difference_in_changes_between_members_as_percent_of_their_mean_size": 11.8}, "HSE06-D3 against r²SCAN+rVV10": {"on_each_member's_sign": {"agree": 3, "disagree": 0}, "on_each_pair's_order": {"agree": 2, "disagree": 0, "too_close_to_tell": 1}, "mean_difference": -0.0833, "mean_absolute_difference_as_percent_of_the_mean_size": 27.8, "mean_absolute_difference_in_changes_between_members_as_percent_of_their_mean_size": 58.8}, "ωB97M-V against r²SCAN+rVV10": {"on_each_member's_sign": {"agree": 3, "disagree": 0}, "on_each_pair's_order": {"agree": 2, "disagree": 0, "too_close_to_tell": 1}, "mean_difference": -0.0433, "mean_absolute_difference_as_percent_of_the_mean_size": 14.4, "mean_absolute_difference_in_changes_between_members_as_percent_of_their_mean_size": 23.5}}}]}